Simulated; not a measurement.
{"material": "P4/mmm TiAlN₂(001) [rock salt (100)] on P2/c LuTaO₄(010)", "family": "metals on semiconductors and insulators", "design": {"substrate": "LuTaO4", "film": "TiAlN2", "fit": 1}, "method": "One abrupt interface between two stoichiometric slabs in vacuum, at 0 K, with the film strained to the substrate. Indices are on the axes of each space group's standard setting. Each crystal was relaxed beforehand in r²SCAN+rVV10 in VASP. The learned potential PET-MAD ranked its faces and endings, and with D3 chose the arrangement, and but for magnetic metals and some other magnets set the film's thinning and inner displacements and each slab's far face, which DFT holds as they are. r²SCAN+rVV10 in our DFT code (PAW, 480 eV, dipole correction) relaxed up to 6 Å on each side of the interface, and the same atoms of each slab alone, for up to three pairs of endings. The values are those of the pair with the highest work of separation less the cost of its two cuts, which is the potential's less what the bare slabs gain in DFT. Band edges are those of the unstrained bulk crystals in HSE06, plus any spin–orbit shift from r²SCAN in VASP, lined up by the atoms' potentials in each slab's middle, and followed to the interface along any field there.", "check_against_measurements": {"summary": "The barriers were compared with published measurements on 249 pairs, whatever face was measured and with a pair's two barriers related by its measured gap, and were 0.45 eV off for electrons and 0.53 for holes (root mean square), with the largest misses on wide gaps. Their differences between two substrates under one metal beat predicting none, though for electrons only narrowly without the gaps of over 5 eV, but those between two metals on one substrate didn't: they were 0.44 eV off against 0.38, though 70% of those measured at 0.2 eV or more had the right sign. The works were compared with those of 62 pairs, mostly from liquid drops on ceramics or glass and then raised by 28% (the median by which the solid metals' calculated surface energies exceed their liquids' measured surface tensions), and were 0.76 J/m² too high on average, most of all on nitrides, SiC and diamond, and their differences were worse than predicting none (1.04 against 0.54 J/m²). The dipole is unchecked. Where two metals' barriers were calculated to differ by 0.65 eV or more, the measured difference was typically a third of that, so a ranking of metals is the calculation's, and may not hold in real contacts. The 25 electron barriers that were calculated at 0.6 eV or less, with 1.5 eV or more for holes, were 0.5 eV too low on average. About a fifth of the library was added after this comparison: most of its magnets, ordered alloys and semimetals, every crystal of over 24 atoms, and those with Pr, Nd or a noble gas. Eleven electron barriers with those metals, seven of them Cr's, were then 0.77 eV off, or 0.43 without Cr on BN, which was 2.2 eV too low. Three more were stopped unfinished.", "properties": {"electron barrier": {"bar": "missed, with an error in a change of substrate of 0.63 eV, against a bar of 0.40 and 1.31 for predicting no change", "least_change_taken_as_resolved": "0.65 eV"}, "hole barrier": {"bar": "missed, with an error in a change of substrate of 0.80 eV, against a bar of 0.40 and 1.71 for predicting no change", "least_change_taken_as_resolved": "0.8 eV"}}, "failed": {"a barrier's change between two metals on one substrate": "an error of 0.44 eV, against a bar of 0.40 and 0.38 for predicting no change", "work of separation": "an error in a change of 1.04 J/m², against a bar of 0.45 and 0.54 for predicting no change"}}, "known_limit": "Against measurements of liquid metals on crystals with a gap, this method's works of separation did worse than predicting no change. They are those of ideal, clean faces, and can be many times the measured ones, above all on diamond, SiC and nitrides. Where our DFT code holds a lanthanide's 4f shell in the core, it uses pslibrary's PAW files with an added f projector. That projector was set by agreement with VASP, so a repeat in VASP isn't wholly independent.", "warnings": ["Under this face, TiAlN₂'s ordered cell has planes with unlike shares of Al and Ti, where a random alloy's are alike. So its bare levels and the values belong to this ordering and ending, and needn't be the alloy's.", "The 4f electrons of Lu are held in the core, as for a trivalent atom, by pslibrary's PAW files with an added f projector that was set by agreement with VASP.", "TiAlN₂ is a small ordered cell, which stands for a crystal whose mixed atoms are usually disordered.", "Nothing tests how far the two crystals would react in time, or whether this interface could be grown. Other faces, endings or oxygen contents can give very different values."], "caution": "Some of these results are doubtful; see the notes after them.", "substrate": {"formula": "LuTaO4", "space_group": "P2/c", "lattice_lengths_A": [5.021, 5.373, 5.188], "face": "(010)", "cells_in_the_ending": 1, "outer_planes_before_relaxing": "O₂, Lu at 0.8 Å, Ta at 1.2 Å, O₂ at 1.9 Å", "on_the_relaxed_bare_face": "each element's outermost atom lies at a depth of 0.0 Å for O, 1.0 Å for Lu and 1.1 Å for Ta", "hse06_gap_eV": 5.71, "r2scan_rvv10_gap_without_spin_orbit_coupling_eV": 4.63, "spin_orbit_coupling_included": true, "bare_ionisation_energy_eV": 8.83, "bare_electron_affinity_eV": 3.13}, "film": {"formula": "TiAlN2", "space_group": "P4/mmm", "lattice_lengths_A": [2.923, 2.923, 4.207], "face": "(001)", "cells_in_the_ending": 1, "outer_planes_before_relaxing": "TiN, AlN at 2.1 Å", "on_the_relaxed_bare_face": "each element's outermost atom lies at a depth of 0.0 Å for N, 0.0 Å for Ti and 2.1 Å for Al", "note": "The lattice lengths are the unstrained crystal's, and the bare levels the strained film's.", "bare_work_function_eV": 1.68}, "fit": "9 cells of TiAlN₂(001) on 3 of LuTaO₄(010), with [120] along [101], in 77.7 Å² and 252 atoms; the film is strained by +4.9% and −3.6% in the plane and +0.1% along its normal", "values": {"electron_barrier_eV": 1.05, "hole_barrier_eV": 4.65, "work_of_separation_J_per_m2": 1.12, "shortest_distance_across_A": 1.96, "interface_dipole_eV": -2.5}, "standard_errors": {}, "definitions": {"electron_barrier_eV": "The substrate's conduction edge less the Fermi level.", "hole_barrier_eV": "The Fermi level less the substrate's valence edge.", "work_of_separation_J_per_m2": "The energy to part the interface into two relaxed slabs, with the film still strained.", "shortest_distance_across_A": "The shortest distance between an atom of the substrate and one of the film.", "interface_dipole_eV": "How far joining raises the film's levels against the substrate's, from where a common vacuum level puts them."}, "search": ["the learned potential PET-MAD, with D3's dispersion, relaxed 32 placings of 2 pairs of endings, and has a work of separation of 1.23 J/m² for this one", "LuTaO₄ ends, before relaxing and in one cell of its face, in O₂, Lu at 0.8 Å, Ta at 1.2 Å, O₂ at 1.9 Å", "TiAlN₂ ends, before relaxing and in one cell of its face, in TiN, AlN at 2.1 Å", "TiAlN₂'s indices are on its ordered cell's axes, and its (001) is the (100) face of its parent rock salt"], "other_endings": ["in the same DFT with TiAlN₂ ending in AlN, TiN at 2.1 Å, which ranks 0.06 J/m² behind: electron barrier 0.65 eV, hole barrier 5.06 eV, dipole −1.13 eV and work of separation 1.06 J/m², with a bare work function of 2.64 eV for TiAlN₂ and Al–O nearest across (its joined cell's furthest atom, of O, moved 1.30 Å; less sure, for a rearranged joined cell and an unsettled relaxation)"], "bonding": "shortest distance across 1.96 Å (Ti–O, the film's atom first); contacts within 1.17 times their covalent radii and 0.7 Å of both atoms' shortest: Ti–O 7.7 per nm² at 1.96–2.44 Å, N–Lu 1.3 per nm² at 2.79 Å, Ti–Lu 2.6 per nm² at 3.17–3.50 Å, Ti–Ta 1.3 per nm² at 3.50 Å", "structure": {"cell_A": [[-4.493, 5.161, 0.0], [-10.57, -5.161, 0.0], [0.0, 0.0, 48.0]], "symbols": "O O Lu Ta O O O O Ta Lu O O O O Lu Ta O O O O Ta Lu O O O O Lu Ta O O O O Ta Lu O O O O Lu Ta O O O O Ta Lu O O O O Lu Ta O O O O Ta Lu O O O O Lu Ta O O O O Ta Lu O O O O Lu Ta O O O O Ta Lu O O O O Lu Ta O O O O Ta Lu O O O O Lu Ta O O O O Ta Lu O O O O Lu Ta O O O O Ta Lu O O O O Lu Ta O O O O Ta Lu O O O O Lu Ta O O O O Ta Lu O O Al N Ti N Al N Ti N Al N Ti N Al N Ti N Al N Ti N Al N Ti N Al N Ti N Al N Ti N Al N Ti N Al N Ti N Al N Ti N Al N Ti N Al N Ti N Al N Ti N Al N Ti N Al N Ti N Al N Ti N Al N Ti N Al N Ti N Al N Ti N Al N Ti N Al N Ti N Al N Ti N Al N Ti N Al N Ti N Al N Ti N Al N Ti N", "substrate_atoms": 144, "positions_from_the_learned_potential_A": [[-8.39, 2.39, 7.26], [-6.41, 0.19, 7.26], [-5.16, -1.29, 8.23], [-7.4, 1.29, 8.35], [-3.71, 0.05, 9.11], [-6.07, 2.53, 9.11], [-6.36, -0.03, 9.93], [-8.44, 2.61, 9.93], [-7.14, 3.87, 10.62], [-4.89, 1.29, 10.98], [-5.97, 3.03, 11.8], [-3.81, -0.46, 11.8], [-8.59, 2.11, 12.69], [-6.21, 0.47, 12.69], [-5.15, -1.29, 13.5], [-7.4, 1.29, 13.88], [-3.69, -0.0, 14.59], [-6.09, 2.58, 14.59], [-6.35, 0.0, 15.3], [-8.45, 2.58, 15.3], [-2.64, -1.29, 16.01], [-4.89, 1.29, 16.39], [-5.94, 3.05, 17.2], [-3.83, -0.47, 17.2], [-8.59, 2.11, 18.06], [-6.21, 0.47, 18.06], [-5.15, -1.29, 18.87], [-7.4, 1.29, 19.25], [-3.69, -0.0, 19.96], [-6.09, 2.58, 19.96], [-6.35, 0.0, 20.68], [-8.45, 2.58, 20.68], [-2.64, -1.29, 21.39], [-4.89, 1.29, 21.77], [-5.94, 3.05, 22.58], [-3.83, -0.47, 22.58], [-8.6, 2.11, 23.51], [-6.26, 0.47, 23.47], [-5.18, -1.27, 24.22], [-7.42, 1.28, 24.65], [-3.68, 0.04, 25.29], [-6.14, 2.57, 25.38], [-6.29, -0.06, 26.08], [-8.47, 2.63, 26.2], [-2.73, -1.17, 26.79], [-4.98, 1.44, 26.97], [-5.97, 3.24, 28.0], [-3.85, -0.19, 27.89], [-3.37, 2.39, 7.26], [-1.39, 0.19, 7.26], [-4.63, 3.87, 8.23], [-2.38, 1.29, 8.35], [-13.75, 0.05, 9.11], [-11.62, -2.63, 9.11], [-1.33, -0.03, 9.93], [-3.42, 2.61, 9.93], [-12.68, -1.29, 10.62], [-10.44, -3.87, 10.98], [-11.52, -2.13, 11.8], [-13.85, -0.46, 11.8], [-3.57, 2.11, 12.69], [-1.19, 0.47, 12.69], [-4.62, 3.87, 13.5], [-2.38, 1.29, 13.88], [-13.73, -0.0, 14.59], [-11.64, -2.58, 14.59], [-1.33, 0.0, 15.3], [-3.43, 2.58, 15.3], [-12.68, -1.29, 16.01], [-10.44, -3.87, 16.39], [-11.49, -2.11, 17.2], [-13.87, -0.47, 17.2], [-3.57, 2.11, 18.06], [-1.19, 0.47, 18.06], [-4.62, 3.87, 18.87], [-2.38, 1.29, 19.25], [-13.73, -0.0, 19.96], [-11.64, -2.58, 19.96], [-1.33, 0.0, 20.68], [-3.43, 2.58, 20.68], [-12.68, -1.29, 21.39], [-10.44, -3.87, 21.77], [-11.49, -2.11, 22.58], [-13.87, -0.47, 22.58], [-3.54, 2.13, 23.43], [-1.19, 0.46, 23.42], [-4.62, 3.87, 24.21], [-2.35, 1.3, 24.57], [-13.68, -0.02, 25.46], [-11.61, -2.6, 25.35], [-1.32, -0.01, 26.03], [-3.48, 2.63, 26.04], [-12.62, -1.47, 26.87], [-10.39, -4.05, 27.09], [-12.02, -2.87, 27.98], [-13.61, -0.44, 28.09], [-8.92, -2.77, 7.26], [-11.43, 0.19, 7.26], [-10.18, -1.29, 8.23], [-7.93, -3.87, 8.35], [-8.73, 0.05, 9.11], [-6.6, -2.63, 9.11], [-11.38, -0.03, 9.93], [-8.97, -2.55, 9.93], [-7.66, -1.29, 10.62], [-9.91, 1.29, 10.98], [-6.5, -2.13, 11.8], [-8.83, -0.46, 11.8], [-9.12, -3.05, 12.69], [-11.23, 0.47, 12.69], [-10.17, -1.29, 13.5], [-7.93, -3.87, 13.88], [-8.71, -0.0, 14.59], [-6.62, -2.58, 14.59], [-11.37, 0.0, 15.3], [-8.97, -2.58, 15.3], [-7.66, -1.29, 16.01], [-9.91, 1.29, 16.39], [-6.47, -2.11, 17.2], [-8.85, -0.47, 17.2], [-9.12, -3.05, 18.06], [-11.23, 0.47, 18.06], [-10.17, -1.29, 18.87], [-7.93, -3.87, 19.25], [-8.71, -0.0, 19.96], [-6.62, -2.58, 19.96], [-11.37, 0.0, 20.68], [-8.97, -2.58, 20.68], [-7.66, -1.29, 21.39], [-9.91, 1.29, 21.77], [-6.47, -2.11, 22.58], [-8.85, -0.47, 22.58], [-9.07, -3.05, 23.58], [-11.25, 0.46, 23.57], [-10.16, -1.29, 24.25], [-12.41, 1.28, 24.74], [-8.72, -0.0, 25.44], [-6.62, -2.61, 25.47], [-11.29, -0.14, 26.34], [-9.02, -2.54, 26.33], [-7.63, -1.26, 26.88], [-9.88, 1.3, 27.13], [-6.72, -2.38, 28.1], [-8.25, 0.08, 28.06], [-5.85, -0.74, 40.65], [-7.69, 0.41, 40.74], [-7.68, 0.41, 38.58], [-5.85, -0.74, 38.57], [-5.85, -0.74, 36.5], [-7.68, 0.41, 36.5], [-7.69, 0.41, 34.42], [-5.85, -0.73, 34.43], [-5.87, -0.74, 32.34], [-7.7, 0.41, 32.34], [-7.71, 0.4, 30.22], [-5.85, -0.74, 30.35], [-8.7, -1.31, 40.65], [-10.54, -0.16, 40.74], [-10.53, -0.16, 38.58], [-8.7, -1.31, 38.57], [-8.7, -1.31, 36.5], [-10.53, -0.16, 36.5], [-10.54, -0.16, 34.43], [-8.7, -1.31, 34.43], [-8.66, -1.31, 32.36], [-10.54, -0.14, 32.37], [-10.55, -0.16, 30.4], [-8.72, -1.32, 30.39], [-9.52, 1.56, 40.65], [-6.87, -2.46, 40.74], [-6.86, -2.46, 38.58], [-9.52, 1.56, 38.57], [-9.52, 1.56, 36.5], [-6.86, -2.46, 36.5], [-6.86, -2.46, 34.43], [-9.52, 1.56, 34.43], [-9.52, 1.56, 32.35], [-6.86, -2.46, 32.35], [-6.85, -2.46, 30.23], [-9.52, 1.56, 30.28], [-11.54, -1.88, 40.65], [-13.39, -0.74, 40.74], [-13.38, -0.74, 38.58], [-11.55, -1.88, 38.57], [-11.55, -1.88, 36.5], [-13.38, -0.74, 36.5], [-13.39, -0.74, 34.42], [-11.55, -1.88, 34.43], [-11.59, -1.87, 32.36], [-13.41, -0.73, 32.34], [-13.41, -0.71, 30.21], [-11.54, -1.86, 30.41], [-12.37, 0.99, 40.65], [-9.72, -3.03, 40.74], [-9.71, -3.03, 38.58], [-12.37, 0.98, 38.57], [-12.37, 0.98, 36.5], [-9.71, -3.03, 36.5], [-9.71, -3.04, 34.43], [-12.37, 0.98, 34.43], [-12.37, 0.99, 32.35], [-9.71, -3.05, 32.37], [-9.71, -3.02, 30.41], [-12.37, 1.0, 30.37], [-3.82, 2.71, 40.65], [-5.67, 3.85, 40.74], [-5.66, 3.85, 38.58], [-3.82, 2.7, 38.57], [-3.82, 2.7, 36.5], [-5.66, 3.85, 36.5], [-5.65, 3.85, 34.42], [-3.82, 2.7, 34.43], [-3.83, 2.72, 32.31], [-5.65, 3.84, 32.33], [-5.67, 3.8, 30.19], [-3.82, 2.69, 30.27], [-10.72, -4.75, 40.65], [-2.0, 1.56, 40.74], [-1.99, 1.56, 38.58], [-10.72, -4.75, 38.57], [-10.72, -4.75, 36.5], [-1.99, 1.56, 36.5], [-1.99, 1.56, 34.42], [-10.73, -4.75, 34.43], [-10.73, -4.78, 32.32], [-1.99, 1.56, 32.34], [-1.97, 1.59, 30.22], [-10.74, -4.74, 30.27], [-6.67, 2.13, 40.65], [-4.02, -1.88, 40.74], [-4.01, -1.88, 38.58], [-6.67, 2.13, 38.57], [-6.67, 2.13, 36.5], [-4.01, -1.88, 36.5], [-4.01, -1.88, 34.42], [-6.67, 2.13, 34.43], [-6.66, 2.12, 32.33], [-4.02, -1.89, 32.36], [-4.01, -1.87, 30.37], [-6.69, 2.1, 30.38], [-3.0, -0.16, 40.65], [-4.84, 0.99, 40.74], [-4.84, 0.98, 38.58], [-3.0, -0.16, 38.57], [-3.0, -0.16, 36.5], [-4.84, 0.98, 36.5], [-4.83, 0.99, 34.42], [-3.0, -0.16, 34.42], [-2.96, -0.17, 32.34], [-4.84, 0.99, 32.35], [-4.8, 0.94, 30.36], [-2.98, -0.16, 30.39]], "relaxed_positions_A": [[-8.39, 2.39, 7.26], [-6.41, 0.19, 7.26], [-5.16, -1.29, 8.23], [-7.4, 1.29, 8.35], [-3.71, 0.05, 9.11], [-6.07, 2.53, 9.11], [-6.36, -0.03, 9.93], [-8.44, 2.61, 9.93], [-7.14, 3.87, 10.62], [-4.89, 1.29, 10.98], [-5.97, 3.03, 11.8], [-3.81, -0.46, 11.8], [-8.59, 2.11, 12.69], [-6.21, 0.47, 12.69], [-5.15, -1.29, 13.5], [-7.4, 1.29, 13.88], [-3.69, -0.0, 14.59], [-6.09, 2.58, 14.59], [-6.35, 0.0, 15.3], [-8.45, 2.58, 15.3], [-2.64, -1.29, 16.01], [-4.89, 1.29, 16.39], [-5.94, 3.05, 17.2], [-3.83, -0.47, 17.2], [-8.59, 2.11, 18.06], [-6.21, 0.47, 18.06], [-5.15, -1.29, 18.87], [-7.4, 1.29, 19.25], [-3.69, -0.0, 19.96], [-6.09, 2.58, 19.96], [-6.35, 0.0, 20.68], [-8.45, 2.58, 20.68], [-2.64, -1.29, 21.39], [-4.89, 1.29, 21.77], [-5.94, 3.05, 22.58], [-3.83, -0.47, 22.58], [-8.62, 2.11, 23.49], [-6.26, 0.48, 23.39], [-5.18, -1.26, 24.21], [-7.41, 1.27, 24.62], [-3.69, 0.02, 25.26], [-6.15, 2.57, 25.31], [-6.23, -0.06, 25.94], [-8.48, 2.59, 26.22], [-2.82, -1.14, 26.77], [-4.96, 1.51, 26.88], [-6.01, 3.23, 27.91], [-3.96, -0.15, 27.89], [-3.37, 2.39, 7.26], [-1.39, 0.19, 7.26], [-4.63, 3.87, 8.23], [-2.38, 1.29, 8.35], [-13.75, 0.05, 9.11], [-11.62, -2.63, 9.11], [-1.33, -0.03, 9.93], [-3.42, 2.61, 9.93], [-12.68, -1.29, 10.62], [-10.44, -3.87, 10.98], [-11.52, -2.13, 11.8], [-13.85, -0.46, 11.8], [-3.57, 2.11, 12.69], [-1.19, 0.47, 12.69], [-4.62, 3.87, 13.5], [-2.38, 1.29, 13.88], [-13.73, -0.0, 14.59], [-11.64, -2.58, 14.59], [-1.33, 0.0, 15.3], [-3.43, 2.58, 15.3], [-12.68, -1.29, 16.01], [-10.44, -3.87, 16.39], [-11.49, -2.11, 17.2], [-13.87, -0.47, 17.2], [-3.57, 2.11, 18.06], [-1.19, 0.47, 18.06], [-4.62, 3.87, 18.87], [-2.38, 1.29, 19.25], [-13.73, -0.0, 19.96], [-11.64, -2.58, 19.96], [-1.33, 0.0, 20.68], [-3.43, 2.58, 20.68], [-12.68, -1.29, 21.39], [-10.44, -3.87, 21.77], [-11.49, -2.11, 22.58], [-13.87, -0.47, 22.58], [-3.57, 2.11, 23.43], [-1.18, 0.52, 23.42], [-4.61, 3.9, 24.26], [-2.35, 1.35, 24.63], [-13.77, 0.08, 25.29], [-11.54, -2.61, 25.41], [-1.34, -0.06, 25.96], [-3.4, 2.62, 26.03], [-12.4, -1.4, 27.04], [-10.41, -4.02, 26.92], [-12.17, -3.27, 27.93], [-13.81, -0.45, 27.9], [-8.92, -2.77, 7.26], [-11.43, 0.19, 7.26], [-10.18, -1.29, 8.23], [-7.93, -3.87, 8.35], [-8.73, 0.05, 9.11], [-6.6, -2.63, 9.11], [-11.38, -0.03, 9.93], [-8.97, -2.55, 9.93], [-7.66, -1.29, 10.62], [-9.91, 1.29, 10.98], [-6.5, -2.13, 11.8], [-8.83, -0.46, 11.8], [-9.12, -3.05, 12.69], [-11.23, 0.47, 12.69], [-10.17, -1.29, 13.5], [-7.93, -3.87, 13.88], [-8.71, -0.0, 14.59], [-6.62, -2.58, 14.59], [-11.37, 0.0, 15.3], [-8.97, -2.58, 15.3], [-7.66, -1.29, 16.01], [-9.91, 1.29, 16.39], [-6.47, -2.11, 17.2], [-8.85, -0.47, 17.2], [-9.12, -3.05, 18.06], [-11.23, 0.47, 18.06], [-10.17, -1.29, 18.87], [-7.93, -3.87, 19.25], [-8.71, -0.0, 19.96], [-6.62, -2.58, 19.96], [-11.37, 0.0, 20.68], [-8.97, -2.58, 20.68], [-7.66, -1.29, 21.39], [-9.91, 1.29, 21.77], [-6.47, -2.11, 22.58], [-8.85, -0.47, 22.58], [-9.1, -3.02, 23.44], [-11.22, 0.47, 23.44], [-10.18, -1.28, 24.25], [-12.43, 1.28, 24.63], [-8.7, -0.02, 25.4], [-6.6, -2.56, 25.3], [-11.35, -0.01, 26.08], [-8.93, -2.58, 26.11], [-7.54, -1.34, 26.73], [-9.84, 1.08, 27.18], [-6.7, -2.49, 27.95], [-7.94, 0.09, 27.94], [-5.82, -0.9, 40.49], [-7.66, 0.25, 40.58], [-7.65, 0.25, 38.42], [-5.82, -0.9, 38.42], [-5.82, -0.9, 36.34], [-7.65, 0.25, 36.34], [-7.65, 0.24, 34.25], [-5.82, -0.9, 34.25], [-5.87, -0.89, 32.14], [-7.67, 0.25, 32.16], [-7.68, 0.27, 29.92], [-5.81, -0.9, 30.17], [-8.66, -1.47, 40.49], [-10.51, -0.33, 40.58], [-10.5, -0.33, 38.42], [-8.67, -1.48, 38.42], [-8.66, -1.48, 36.34], [-10.5, -0.33, 36.34], [-10.53, -0.31, 34.26], [-8.67, -1.47, 34.26], [-8.72, -1.42, 32.15], [-10.49, -0.31, 32.19], [-10.62, -0.39, 29.88], [-8.67, -1.48, 30.18], [-9.49, 1.39, 40.49], [-6.84, -2.62, 40.58], [-6.83, -2.62, 38.42], [-9.49, 1.39, 38.42], [-9.49, 1.39, 36.34], [-6.83, -2.62, 36.34], [-6.81, -2.63, 34.23], [-9.48, 1.39, 34.28], [-9.5, 1.37, 32.13], [-6.78, -2.66, 32.16], [-6.79, -2.64, 30.01], [-9.51, 1.37, 29.93], [-11.51, -2.05, 40.49], [-13.35, -0.9, 40.58], [-13.35, -0.9, 38.42], [-11.51, -2.05, 38.42], [-11.51, -2.05, 36.34], [-13.35, -0.9, 36.34], [-13.37, -0.9, 34.25], [-11.51, -2.05, 34.27], [-11.59, -2.02, 32.17], [-13.36, -0.91, 32.16], [-13.36, -0.86, 29.83], [-11.5, -2.08, 30.28], [-12.33, 0.82, 40.49], [-9.68, -3.19, 40.58], [-9.68, -3.2, 38.42], [-12.34, 0.82, 38.42], [-12.33, 0.82, 36.34], [-9.68, -3.2, 36.34], [-9.65, -3.21, 34.25], [-12.34, 0.82, 34.27], [-12.31, 0.79, 32.13], [-9.65, -3.22, 32.2], [-9.66, -3.17, 30.22], [-12.36, 0.83, 30.18], [-3.79, 2.54, 40.49], [-5.63, 3.69, 40.58], [-5.63, 3.69, 38.42], [-3.79, 2.54, 38.42], [-3.79, 2.54, 36.34], [-5.63, 3.69, 36.34], [-5.59, 3.67, 34.24], [-3.79, 2.54, 34.28], [-3.77, 2.55, 32.05], [-5.6, 3.67, 32.15], [-5.71, 3.67, 29.96], [-3.78, 2.52, 30.04], [-10.69, -4.91, 40.49], [-1.96, 1.39, 40.58], [-1.96, 1.39, 38.42], [-10.69, -4.92, 38.42], [-10.69, -4.92, 36.34], [-1.96, 1.39, 36.34], [-1.98, 1.41, 34.25], [-10.7, -4.91, 34.27], [-10.7, -4.94, 32.12], [-1.96, 1.4, 32.18], [-1.91, 1.44, 29.82], [-10.72, -4.89, 30.1], [-6.64, 1.97, 40.49], [-3.99, -2.05, 40.58], [-3.98, -2.05, 38.42], [-6.64, 1.97, 38.42], [-6.64, 1.97, 36.34], [-3.98, -2.05, 36.34], [-3.99, -2.05, 34.23], [-6.64, 1.97, 34.26], [-6.61, 1.94, 32.13], [-3.99, -2.08, 32.17], [-4.0, -2.04, 30.17], [-6.66, 1.94, 30.2], [-2.97, -0.33, 40.49], [-4.81, 0.82, 40.58], [-4.8, 0.82, 38.42], [-2.97, -0.33, 38.42], [-2.97, -0.33, 36.34], [-4.8, 0.82, 36.34], [-4.8, 0.82, 34.23], [-2.96, -0.34, 34.26], [-2.92, -0.31, 32.17], [-4.8, 0.83, 32.16], [-4.68, 0.7, 30.07], [-2.9, -0.34, 30.22]], "largest_force_eV_per_A": 0.358}, "notes_on_the_results": {"warnings": ["The joined cell has rearranged, moving an atom of O in LuTaO₄ by 1.3 Å, and another search could end elsewhere.", "Relaxation hadn't settled in the joined cell (0.36 eV/Å)."]}, "run_times": ["structure search with the learned potential PET-MAD and D3 (252 atoms): 566 s on 16 vCPUs (Intel Xeon).", "r²SCAN+rVV10 potentials and edges of a bulk crystal in our DFT code (12 atoms): 5 s on 16 vCPUs (AMD EPYC).", "HSE06 band edges of a bulk crystal in our DFT code (12 atoms): 39 s on 16 vCPUs (AMD EPYC).", "r²SCAN+rVV10 relaxation of a slab in our DFT code, 7 runs (144 to 252 atoms): 1,335 to 21,229 s each on 16 vCPUs (Intel Xeon).", "r²SCAN+rVV10 single point of a slab in our DFT code, 2 runs (252 atoms): 4,641 to 5,139 s each on 60 vCPUs (Intel Xeon).", "r²SCAN+rVV10 single point of a slab in our DFT code (144 atoms): 997 s on 16 vCPUs (Intel Xeon).", "r²SCAN+rVV10 relaxation of a slab in our DFT code, 2 runs (108 atoms): 148 to 169 s each on 16 vCPUs (Intel Xeon).", "r²SCAN+rVV10 single point of a slab in our DFT code, 2 runs (108 atoms): 138 to 168 s each on 16 vCPUs (Intel Xeon)."]}